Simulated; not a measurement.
{"formula": "Zr3Se4", "space_group": "P6_3/m", "property": "orbital make-up of the electronic states", "method": {"name": "r²SCAN+rVV10, with Löwdin's projections of the states", "program": "our DFT code", "known_error": "In our tests on 61 crystals, our DFT code and VASP agreed within 0.05 eV on a centre and 1 point on a share nine times in ten, but another choice of orbitals often changes a share by 10 to 60% of itself, and typically moves a centre by 0.1 eV, or by 0.3 for an early metal's d and 0.7 for a metal's p."}, "notes": ["Our DFT code projects the states on free atoms' orbitals, made orthogonal by Löwdin's method, and our own script averages over energy, so counts and shares are approximate.", "A shell's centre is the mean energy of the middle 80% of its filled states, over all its element's atoms, and its marks are the means around their 10% and 90% points. Its count includes its share of the bonds, so a formally empty shell has one too.", "Energies are from the Fermi level, and states are counted down to −17 eV. A shell may have gaps between its marks, so its centre is a mean and needn't be a level. Weight in a distant band can pull a mark far out, and the centre too.", "Densities of states are of both spins, and are converged to about 5%, except beside narrow peaks and in dips. Those at the Fermi level are averaged over about 0.1 eV, so beside a steep edge they take in its tail.", "The rest of the states lies in shells that aren't named, such as most elements' outer s, or in no orbital, as between the atoms. Most metals' empty p shells aren't projected on, so their neighbours' counts and shares take in part of that weight.", "These states are calculated without spin–orbit coupling, which would split Se 4p."], "caution": "The crystal's structure or ground state is in some doubt; see the notes after the results.", "structure": {"cell": {"a": 10.417, "c": 3.741}, "sites": [["Zr", "6h", 0.4874, 0.1305, 0.25], ["Se", "2c", "1/3", "2/3", 0.25], ["Se", "6h", 0.351, 0.2995, 0.25]], "relaxed_in": "r²SCAN+rVV10", "starting_structure": "a guess, made by putting other elements into another crystal's structure, and relaxing or resizing it with learned potentials"}, "values": {"filled_shells": {"Zr 4d": {"electrons_per_atom": 3.1, "centre_eV": -3.0, "lower_mark_eV": null, "upper_mark_eV": -0.4}, "Se 4p": {"electrons_per_atom": 4.5, "centre_eV": -4.15, "lower_mark_eV": -5.9, "upper_mark_eV": -2.8}}, "states_at_the_fermi_level_per_eV_per_atom": 0.22, "mean_states_per_eV_per_atom_in_ranges_from_the_fermi_level": {"−1.5 to 0 eV": 0.38, "−0.3 to 0 eV": 0.31, "0 to 0.3 eV": 0.29, "0 to 1.5 eV": 0.47}, "shares_at_the_fermi_level_percent": {"Zr 4d": 84, "Se 4p": 11, "the rest": 5}, "states_at_the_fermi_level_per_eV_per_atom_of_its_element": {"Zr 4d": 0.44, "Se 4p": 0.042}}, "ground_state": {"method": "r²SCAN+rVV10", "program": "our DFT code", "energy_above_hull_meV_per_atom": 41, "magnetic_order": "none"}, "notes_on_the_results": {"notes": ["Part of Zr 4d lies far down, among the s bands, which pull its lower mark down to −8.7 eV, so that isn't given as a value.", "Within 1.5 eV of the Fermi level the density of states, per eV and atom and averaged over about 0.1 eV, is highest (0.95) at −0.65 eV. It stays above half of that from −0.83 to −0.28 eV. Within 1.5 eV of the Fermi level it is lowest (0.065) at the lower end of that range.", "The remaining notes are on the crystal's structure and ground state.", "Learned potentials relaxed some other structures of this formula and put them higher, and DFT didn't calculate them, so one may still be lower."]}, "run_times": {"this_property": ["Our DFT code, r²SCAN+rVV10 single point with density of states (14 atoms, 160 k-points, 1,152-point k-mesh for the density of states): 42 s on 16 vCPUs (AMD EPYC)."]}}